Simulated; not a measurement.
{"material": "P-4m2 InGaSb₂(100) [zincblende (110)] on P-4m2 HgCdTe₂(001) [zincblende (100)]", "family": "junctions of semiconductors and insulators", "design": {"substrate": "HgCdTe2", "film": "InGaSb2", "fit": 1}, "method": "One abrupt interface between two stoichiometric slabs in vacuum, at 0 K, with the film strained to the substrate. Indices are on the axes of each space group's standard setting. Each crystal was relaxed beforehand in r²SCAN+rVV10 in VASP. The learned potential PET-MAD ranked its faces and endings, and with D3 chose the arrangement, and but for magnetic metals and some other magnets set the film's thinning and inner displacements and each slab's far face, which DFT holds as they are. r²SCAN+rVV10 in our DFT code (PAW, 480 eV, dipole correction) relaxed up to 6 Å on each side of the interface, and the same atoms of each slab alone, for up to three pairs of endings. The values are those of the pair with the highest work of separation less the cost of its two cuts, which is the potential's less what the bare slabs gain in DFT. Band edges are those of the unstrained bulk crystals in HSE06, plus any spin–orbit shift from r²SCAN in VASP, lined up by the atoms' potentials in each slab's middle, and followed to the interface along any field there.", "check_against_measurements": {"summary": "The valence offsets were compared with published measurements on 103 pairs, whatever face was measured, and the conduction offsets on 40, many of them derived from measured gaps. They were 0.91 and 0.93 eV off (root mean square). Half of the valence offsets were within 0.38 eV, but 19 missed by over 1 eV, and the worst by 3.9 eV. Sorted afterwards, those with a face that is said to be made neutral by a partly filled plane, or with a warning of a field, did no better than predicting no change, and those with a gap of over 6 eV were about 1.2 eV off. The work and the dipole are unchecked. About a fifth of the library was added after this comparison: most of its magnets, ordered alloys and semimetals, every crystal of over 24 atoms, and those with Pr, Nd or a noble gas.", "properties": {"valence offset": {"bar": "missed, with a mean error in a change of 0.92 eV, against a bar of 0.35 and 1.76 for predicting no change", "least_change_taken_as_resolved": "0.95 eV"}, "conduction offset": {"bar": "missed, with a mean error in a change of 0.70 eV, against a bar of 0.35 and 1.42 for predicting no change", "least_change_taken_as_resolved": "0.95 eV"}}}, "warnings": ["Spin–orbit coupling may close or invert HgCdTe₂'s gap, which these edges don't allow for, so they may be out by a few tenths of an eV.", "Under this face, HgCdTe₂'s ordered cell has planes with unlike shares of Hg and Cd, where a random alloy's are alike. So its bare levels and the values belong to this ordering and ending, and needn't be the alloy's.", "Under this face, InGaSb₂'s ordered cell has planes with unlike shares of In and Ga, where a random alloy's are alike. So its bare levels and the values belong to this ordering and ending, and needn't be the alloy's.", "HgCdTe₂ is a small ordered cell, which stands for a crystal whose mixed atoms are usually disordered. Its gap and band edges may differ from a random one's by a few tenths of an eV.", "InGaSb₂ is a small ordered cell, which stands for a crystal whose mixed atoms are usually disordered. Its gap and band edges may differ from a random one's by a few tenths of an eV.", "Nothing tests how far the two crystals would react in time, or whether this interface could be grown. Other faces, endings or oxygen contents can give very different values."], "caution": "Some of these results are doubtful; see the notes after them.", "substrate": {"formula": "HgCdTe2", "space_group": "P-4m2", "lattice_lengths_A": [4.609, 4.609, 6.555], "face": "(001)", "cells_in_the_ending": 2, "outer_planes_before_relaxing": "Hg, Te₂ at 1.6 Å", "on_the_relaxed_bare_face": "each element's outermost atom lies at a depth of 0.0 Å for Hg, 0.1 Å for Te and 1.8 Å for Cd", "hse06_gap_eV": 0.43, "r2scan_rvv10_gap_without_spin_orbit_coupling_eV": 0.29, "spin_orbit_coupling_included": true, "bare_ionisation_energy_eV": 5.08, "bare_electron_affinity_eV": 4.64}, "film": {"formula": "InGaSb2", "space_group": "P-4m2", "lattice_lengths_A": [4.445, 4.445, 6.388], "face": "(100)", "cells_in_the_ending": 1, "outer_planes_before_relaxing": "InSb, GaSb at 2.2 Å", "on_the_relaxed_bare_face": "each element's outermost atom lies at a depth of 0.0 Å for Sb, 0.8 Å for In and 2.4 Å for Ga", "note": "The lattice lengths are the unstrained crystal's, and the bare levels the strained film's.", "hse06_gap_eV": 0.11, "r2scan_rvv10_gap_without_spin_orbit_coupling_eV": 0.06, "spin_orbit_coupling_included": true, "bare_ionisation_energy_eV": 4.44, "bare_electron_affinity_eV": 4.33}, "fit": "3 cells of InGaSb₂(100) on 4 of HgCdTe₂(001), with [001] along [110], in 85.0 Å² and 124 atoms; the film is strained by +2.0% and −2.2% in the plane and −0.2% along its normal", "values": {"valence_offset_eV": 0.63, "conduction_offset_eV": 0.31, "work_of_separation_J_per_m2": 0.37, "shortest_distance_across_A": 2.68, "interface_dipole_eV": -0.01, "alignment": "a broken gap (type III), with the lower conduction edge in HgCdTe₂ and the higher valence edge in InGaSb₂"}, "standard_errors": {"valence_offset_eV": 0.2, "conduction_offset_eV": 0.2, "interface_dipole_eV": 0.2}, "definitions": {"valence_offset_eV": "The film's valence edge less the substrate's.", "conduction_offset_eV": "The film's conduction edge less the substrate's.", "work_of_separation_J_per_m2": "The energy to part the interface into two relaxed slabs, with the film still strained.", "shortest_distance_across_A": "The shortest distance between an atom of the substrate and one of the film.", "interface_dipole_eV": "How far joining raises the film's levels against the substrate's, from where a common vacuum level puts them.", "standard_errors": "Rough allowances for tied endings, a field in a slab, charge in r²SCAN's bands or a semimetal's gap on the k-mesh. They aren't statistical, and leave out the method's own error."}, "search": ["the learned potential PET-MAD, with D3's dispersion, relaxed 32 placings of 2 pairs of endings, and has a work of separation of 0.35 J/m² for this one", "HgCdTe₂(001) is made neutral by a partly filled outer plane, and ends, before relaxing and in 2 cells of its face, in Hg, Te₂ at 1.6 Å", "InGaSb₂ ends, before relaxing and in one cell of its face, in InSb, GaSb at 2.2 Å", "HgCdTe₂'s indices are on its ordered cell's axes, and its (001) is the (100) face of its parent zincblende", "InGaSb₂'s indices are on its ordered cell's axes, and its (100) is the (110) face of its parent zincblende"], "other_endings": ["in the same DFT with InGaSb₂ ending in GaSb, InSb at 2.2 Å, which ranks 0.08 J/m² behind: valence offset +0.61 eV, conduction offset +0.29 eV, dipole +0.12 eV and work of separation 0.29 J/m², with a bare ionisation energy of 4.59 eV for InGaSb₂ and Ga–Hg nearest across (its joined cell's furthest atom, of Hg, moved 2.21 Å; less sure, for charge in r²SCAN's own bands, a rearranged joined cell and a rearranged bare slab)"], "bonding": "shortest distance across 2.68 Å (In–Hg, the film's atom first); contacts within 1.17 times their covalent radii and 0.7 Å of both atoms' shortest: In–Hg 1.2 per nm² at 2.68 Å, Sb–Hg 1.2 per nm² at 2.69 Å, Sb–Te 1.2 per nm² at 2.82 Å, In–Te 2.4 per nm² at 2.85–2.98 Å", "structure": {"cell_A": [[4.609, 4.609, 0.0], [-9.218, 9.218, 0.0], [0.0, 0.0, 60.48]], "symbols": "Hg Te Te Cd Cd Te Te Hg Hg Te Te Cd Cd Te Te Hg Hg Te Te Cd Cd Te Te Hg Hg Te Te Cd Cd Te Te Hg Hg Te Te Cd Cd Te Te Hg Hg Te Te Cd Cd Te Te Hg Hg Te Te Cd Cd Te Te Hg Hg Te Te Cd Cd Te Te Hg Ga Sb In Sb Ga Sb In Sb Ga Sb In Sb Ga Sb In Sb Ga Sb In Sb Ga Sb In Sb Ga Sb In Sb Ga Sb In Sb Ga Sb In Sb Ga Sb In Sb Ga Sb In Sb Ga Sb In Sb Ga Sb In Sb Ga Sb In Sb Ga Sb In Sb", "substrate_atoms": 64, "positions_from_the_learned_potential_A": [[0.0, 0.0, 7.2], [0.0, 6.58, 7.3], [-0.0, 2.63, 7.32], [-6.91, 11.51, 9.01], [2.3, 6.9, 9.01], [2.32, 4.6, 10.64], [-2.32, 4.6, 10.64], [0.0, 0.0, 12.29], [0.0, 4.61, 12.29], [-0.0, 6.91, 13.93], [0.0, 2.3, 13.93], [2.3, 2.3, 15.56], [2.3, 6.91, 15.56], [2.3, 4.61, 17.2], [-2.3, 4.61, 17.2], [0.0, 0.0, 18.84], [0.0, 4.61, 18.84], [-0.0, 6.91, 20.49], [0.0, 2.3, 20.49], [2.3, 2.3, 22.12], [2.3, 6.91, 22.12], [2.3, 4.61, 23.75], [-2.3, 4.61, 23.75], [0.0, 0.0, 25.4], [0.0, 4.61, 25.4], [-0.1, 6.95, 27.07], [-0.15, 2.3, 27.04], [2.31, 2.38, 28.28], [2.11, 7.04, 28.76], [2.66, 4.58, 29.96], [-2.18, 4.73, 30.38], [0.51, 3.57, 31.39], [-4.61, 4.61, 7.2], [-4.61, 11.19, 7.3], [-4.61, 7.24, 7.32], [-2.3, 6.91, 9.01], [-2.31, 11.51, 9.01], [-2.29, 9.21, 10.64], [-6.93, 9.21, 10.64], [-4.61, 4.61, 12.29], [-4.61, 9.22, 12.29], [-4.61, 11.52, 13.93], [-4.61, 6.91, 13.93], [-2.3, 6.91, 15.56], [-2.3, 11.52, 15.56], [-2.3, 9.22, 17.2], [-6.91, 9.22, 17.2], [-4.61, 4.61, 18.84], [-4.61, 9.22, 18.84], [-4.61, 11.52, 20.49], [-4.61, 6.91, 20.49], [-2.3, 6.91, 22.12], [-2.3, 11.52, 22.12], [-2.3, 9.22, 23.75], [-6.91, 9.22, 23.75], [-4.61, 4.61, 25.4], [-4.61, 9.22, 25.4], [-4.41, 11.49, 27.04], [-4.54, 6.93, 27.1], [-2.3, 7.04, 28.83], [-6.73, 6.9, 28.79], [-2.84, 9.33, 30.52], [-7.19, 9.24, 30.36], [-5.45, 10.99, 31.55], [-6.2, 11.31, 52.41], [-5.53, 8.91, 53.28], [-6.61, 7.84, 50.87], [-4.8, 12.72, 50.71], [-5.9, 11.62, 48.55], [-5.45, 9.0, 48.55], [-6.67, 7.79, 46.33], [-4.84, 12.68, 46.33], [-5.9, 11.62, 44.12], [-5.45, 9.0, 44.12], [-6.67, 7.79, 41.9], [-4.84, 12.68, 41.9], [-5.9, 11.62, 39.68], [-5.45, 9.0, 39.68], [-6.61, 7.78, 37.41], [-4.79, 12.7, 37.57], [-6.0, 11.65, 35.48], [-5.36, 9.09, 35.2], [-6.7, 7.97, 33.02], [-4.81, 12.79, 33.44], [-0.06, 5.16, 52.41], [0.61, 2.76, 53.28], [-0.46, 1.69, 50.87], [1.35, 6.58, 50.71], [0.24, 5.48, 48.55], [0.7, 2.86, 48.55], [-0.52, 1.64, 46.33], [1.3, 6.54, 46.33], [0.24, 5.48, 44.12], [0.7, 2.86, 44.12], [-0.52, 1.64, 41.9], [1.3, 6.54, 41.9], [0.24, 5.48, 39.68], [0.7, 2.86, 39.68], [-0.55, 1.64, 37.49], [1.29, 6.58, 37.52], [0.32, 5.47, 35.33], [0.62, 2.81, 35.26], [-0.74, 1.71, 32.91], [1.07, 6.27, 32.98], [-3.13, 8.24, 52.41], [-2.46, 5.83, 53.28], [-3.53, 4.77, 50.87], [-1.72, 9.65, 50.71], [-2.83, 8.55, 48.55], [-2.38, 5.93, 48.55], [-3.59, 4.71, 46.33], [-1.77, 9.61, 46.33], [-2.83, 8.55, 44.12], [-2.38, 5.93, 44.12], [-3.59, 4.71, 41.9], [-1.77, 9.61, 41.9], [-2.83, 8.55, 39.68], [-2.38, 5.93, 39.68], [-3.56, 4.77, 37.39], [-1.75, 9.59, 37.42], [-2.75, 8.58, 35.13], [-2.33, 5.93, 35.11], [-3.39, 4.42, 32.92], [-1.52, 9.81, 32.97]], "relaxed_positions_A": [[0.0, 0.0, 7.2], [0.0, 6.58, 7.3], [-0.0, 2.63, 7.32], [-6.91, 11.51, 9.01], [2.3, 6.9, 9.01], [2.32, 4.6, 10.64], [-2.32, 4.6, 10.64], [0.0, 0.0, 12.29], [0.0, 4.61, 12.29], [0.0, 6.91, 13.93], [0.0, 2.3, 13.93], [2.3, 2.3, 15.56], [2.3, 6.91, 15.56], [2.3, 4.61, 17.2], [-2.3, 4.61, 17.2], [0.0, 0.0, 18.84], [0.0, 4.61, 18.84], [0.0, 6.91, 20.49], [0.0, 2.3, 20.49], [2.3, 2.3, 22.12], [2.3, 6.91, 22.12], [2.3, 4.61, 23.75], [-2.3, 4.61, 23.75], [0.0, 0.0, 25.4], [0.0, 4.61, 25.4], [-0.1, 6.95, 27.05], [-0.16, 2.3, 27.01], [2.32, 2.4, 28.25], [2.1, 7.04, 28.77], [2.68, 4.57, 29.92], [-2.17, 4.74, 30.36], [0.54, 3.44, 31.3], [-4.61, 4.61, 7.2], [-4.61, 11.19, 7.3], [-4.61, 7.24, 7.32], [-2.3, 6.91, 9.01], [-2.31, 11.51, 9.01], [-2.29, 9.21, 10.64], [-6.93, 9.21, 10.64], [-4.61, 4.61, 12.29], [-4.61, 9.22, 12.29], [-4.61, 11.52, 13.93], [-4.61, 6.91, 13.93], [-2.3, 6.91, 15.56], [-2.3, 11.52, 15.56], [-2.3, 9.22, 17.2], [-6.91, 9.22, 17.2], [-4.61, 4.61, 18.84], [-4.61, 9.22, 18.84], [-4.61, 11.52, 20.49], [-4.61, 6.91, 20.49], [-2.3, 6.91, 22.12], [-2.3, 11.52, 22.12], [-2.3, 9.22, 23.75], [-6.91, 9.22, 23.75], [-4.61, 4.61, 25.4], [-4.61, 9.22, 25.4], [-4.41, 11.48, 27.01], [-4.55, 6.92, 27.07], [-2.31, 7.05, 28.82], [-6.73, 6.88, 28.81], [-2.87, 9.32, 30.55], [-7.16, 9.23, 30.35], [-5.44, 11.04, 31.54], [-6.21, 11.31, 52.42], [-5.54, 8.91, 53.29], [-6.61, 7.84, 50.88], [-4.8, 12.73, 50.71], [-5.91, 11.63, 48.56], [-5.45, 9.01, 48.55], [-6.67, 7.79, 46.34], [-4.85, 12.69, 46.34], [-5.91, 11.63, 44.12], [-5.45, 9.01, 44.12], [-6.67, 7.79, 41.9], [-4.85, 12.69, 41.9], [-5.91, 11.63, 39.69], [-5.45, 9.01, 39.69], [-6.61, 7.78, 37.4], [-4.8, 12.71, 37.57], [-6.01, 11.65, 35.49], [-5.35, 9.1, 35.19], [-6.71, 7.98, 33.02], [-4.82, 12.82, 33.46], [-0.06, 5.17, 52.42], [0.61, 2.77, 53.29], [-0.47, 1.7, 50.88], [1.34, 6.58, 50.71], [0.24, 5.48, 48.56], [0.69, 2.86, 48.55], [-0.53, 1.65, 46.34], [1.3, 6.54, 46.34], [0.24, 5.48, 44.12], [0.69, 2.86, 44.12], [-0.53, 1.65, 41.9], [1.3, 6.54, 41.9], [0.24, 5.48, 39.69], [0.69, 2.86, 39.69], [-0.56, 1.65, 37.51], [1.28, 6.58, 37.52], [0.32, 5.48, 35.32], [0.6, 2.82, 35.28], [-0.75, 1.75, 32.94], [1.06, 6.29, 32.95], [-3.14, 8.24, 52.42], [-2.47, 5.84, 53.29], [-3.54, 4.77, 50.88], [-1.73, 9.65, 50.71], [-2.83, 8.55, 48.56], [-2.38, 5.93, 48.55], [-3.6, 4.72, 46.34], [-1.77, 9.62, 46.34], [-2.83, 8.55, 44.12], [-2.38, 5.93, 44.12], [-3.6, 4.72, 41.9], [-1.77, 9.62, 41.9], [-2.83, 8.55, 39.69], [-2.38, 5.93, 39.69], [-3.56, 4.78, 37.39], [-1.75, 9.6, 37.42], [-2.74, 8.59, 35.12], [-2.33, 5.94, 35.1], [-3.39, 4.44, 32.92], [-1.51, 9.83, 32.96]], "largest_force_eV_per_A": 0.043}, "notes_on_the_results": {"warnings": ["HgCdTe₂'s bare levels, and so the dipole, are those of its partly filled plane, and may be far from a real surface's. So may the line-up, where the crystals hardly bond.", "r²SCAN inverts InGaSb₂'s bands, at least with spin–orbit coupling, so its shifts are those of its p and s levels at Γ, which were told apart once beforehand. Its edges are less sure for that.", "In r²SCAN's narrower gaps the two crystals' bands overlap, so charge that passes between them may make the offsets too small.", "The joined cell has rearranged, moving an atom of Hg in HgCdTe₂ by 2.0 Å, and another search could end elsewhere.", "Alone, the slab of HgCdTe₂ has rearranged, moving an atom of Hg by 1.5 Å. Its bare levels are that slab's, and the work is measured against it."]}, "run_times": ["structure search with the learned potential PET-MAD and D3 (124 atoms): 143 s on 16 vCPUs (AMD EPYC).", "r²SCAN+rVV10 potentials and edges of a bulk crystal in our DFT code, 2 runs (4 atoms): 4 s each on 16 vCPUs (AMD EPYC).", "HSE06 band edges of a bulk crystal in our DFT code, 2 runs (4 atoms): 6 to 8 s each on 16 vCPUs (AMD EPYC).", "r²SCAN+rVV10 relaxation of a slab in our DFT code, 5 runs (60 to 124 atoms): 68 to 1,329 s each on 16 vCPUs (Intel Xeon).", "r²SCAN+rVV10 single point of a slab in our DFT code, 5 runs (60 to 124 atoms): 49 to 387 s each on 16 vCPUs (Intel Xeon)."]}